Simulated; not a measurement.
{"series": "Paramagnetic pairs with N on a site of C in 4H-SiC, at the charge -1", "what_changes": "its partner (a small v is a vacancy)", "about": "These values are gathered from the members' own records, and the series may have further members that aren't given here. A pair of members is compared in the methods that have both. The methods disagree on it if two put it in opposite orders, each by more than any stated margin, and it's otherwise too close to tell if one is within that margin. Signs are counted likewise. A percentage is null where the mean size is within the margin. Agreement between methods doesn't show that they're right.", "quantities": [{"quantity": "the principal hyperfine coupling of ¹³C, for the shell and along the axis where it's largest in HSE06, in MHz", "methods_and_checks": ["These are calculated by DFT in VASP, in HSE06, a dielectric-dependent PBE0, r²SCAN and PBEsol, all at HSE06's static structure, with no spin–orbit coupling. Even in the hybrids, a small isotropic part can be off by tens of per cent or more for that reason, as each record's tests on radicals show. Each cell has one k-point. For the same spin density a coupling goes as 1/S. Against measured couplings, HSE06's median error in size was 7% for nuclei other than transition-metal guests' own, which passed our check, and 39% for those, which missed it: d³ and d⁵ ions were too small, and the d⁷ and d⁸ ions of Co, Ni and Cu too large."], "members": [{"member": "Cl_C, S = 1/2", "note": "on the hexagonal site of C and the hexagonal site of C. In PBEsol this coupling differs between the one k-point and a mesh by 35% of the larger.", "HSE06": 33.1, "DD-PBE0": 33.2, "r²SCAN": 37.0, "PBEsol": 33.6}, {"member": "F_C, S = 1/2", "note": "on the hexagonal site of C and the quasi-cubic site of C", "HSE06": 44.9, "DD-PBE0": 43.2, "r²SCAN": 48.5, "PBEsol": 38.4}, {"member": "v_Si, S = 1", "note": "on the hexagonal site of C and the quasi-cubic site of Si", "HSE06": 109.0, "DD-PBE0": 103.0, "r²SCAN": 123.0, "PBEsol": 91.5}], "agreement": {"margin": 1.0, "all methods": {"on_each_member's_sign": {"agree": 3, "disagree": 0}, "on_each_pair's_order": {"agree": 3, "disagree": 0}}, "DD-PBE0 against HSE06": {"on_each_member's_sign": {"agree": 3, "disagree": 0}, "on_each_pair's_order": {"agree": 3, "disagree": 0}, "mean_difference": -2.53, "mean_absolute_difference_as_percent_of_the_mean_size": 4.2, "mean_absolute_difference_in_changes_between_members_as_percent_of_their_mean_size": 8.0}, "r²SCAN against HSE06": {"on_each_member's_sign": {"agree": 3, "disagree": 0}, "on_each_pair's_order": {"agree": 3, "disagree": 0}, "mean_difference": 7.17, "mean_absolute_difference_as_percent_of_the_mean_size": 11.5, "mean_absolute_difference_in_changes_between_members_as_percent_of_their_mean_size": 13.7}, "PBEsol against HSE06": {"on_each_member's_sign": {"agree": 3, "disagree": 0}, "on_each_pair's_order": {"agree": 3, "disagree": 0}, "mean_difference": -7.83, "mean_absolute_difference_as_percent_of_the_mean_size": 13.1, "mean_absolute_difference_in_changes_between_members_as_percent_of_their_mean_size": 23.7}}}, {"quantity": "the principal hyperfine coupling of ²⁹Si, for the shell and along the axis where it's largest in HSE06, in MHz", "methods_and_checks": ["These are calculated by DFT in VASP, in HSE06, a dielectric-dependent PBE0, r²SCAN and PBEsol, all at HSE06's static structure, with no spin–orbit coupling. Even in the hybrids, a small isotropic part can be off by tens of per cent or more for that reason, as each record's tests on radicals show. Each cell has one k-point. For the same spin density a coupling goes as 1/S. Against measured couplings, HSE06's median error in size was 7% for nuclei other than transition-metal guests' own, which passed our check, and 39% for those, which missed it: d³ and d⁵ ions were too small, and the d⁷ and d⁸ ions of Co, Ni and Cu too large."], "members": [{"member": "Cl_C, S = 1/2", "note": "on the hexagonal site of C and the hexagonal site of C", "HSE06": -179.0, "DD-PBE0": -170.0, "r²SCAN": -193.0, "PBEsol": -154.0}, {"member": "F_C, S = 1/2", "note": "on the hexagonal site of C and the quasi-cubic site of C", "HSE06": -412.0, "DD-PBE0": -390.0, "r²SCAN": -415.0, "PBEsol": -343.0}, {"member": "v_Si, S = 1", "note": "on the hexagonal site of C and the quasi-cubic site of Si. In PBEsol this coupling differs between the one k-point and a mesh by 25% of the larger.", "HSE06": 15.2, "DD-PBE0": 13.7, "r²SCAN": 14.5, "PBEsol": 11.0}], "agreement": {"margin": 1.0, "all methods": {"on_each_member's_sign": {"agree": 3, "disagree": 0}, "on_each_pair's_order": {"agree": 3, "disagree": 0}}, "DD-PBE0 against HSE06": {"on_each_member's_sign": {"agree": 3, "disagree": 0}, "on_each_pair's_order": {"agree": 3, "disagree": 0}, "mean_difference": 9.83, "mean_absolute_difference_as_percent_of_the_mean_size": 5.4, "mean_absolute_difference_in_changes_between_members_as_percent_of_their_mean_size": 5.5}, "r²SCAN against HSE06": {"on_each_member's_sign": {"agree": 3, "disagree": 0}, "on_each_pair's_order": {"agree": 3, "disagree": 0}, "mean_difference": -5.9, "mean_absolute_difference_as_percent_of_the_mean_size": 2.9, "mean_absolute_difference_in_changes_between_members_as_percent_of_their_mean_size": 3.1}, "PBEsol against HSE06": {"on_each_member's_sign": {"agree": 3, "disagree": 0}, "on_each_pair's_order": {"agree": 3, "disagree": 0}, "mean_difference": 29.9, "mean_absolute_difference_as_percent_of_the_mean_size": 16.2, "mean_absolute_difference_in_changes_between_members_as_percent_of_their_mean_size": 17.1}}}]}